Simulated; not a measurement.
{"series": "Substitutional Co at the 1/2⟨111⟩ screw dislocation in bcc elements", "what_changes": "the host", "about": "These values are gathered from the members' own records, and the series may have further members that aren't given here. A pair of members is compared in the methods that have both. The methods disagree on it if two put it in opposite orders, each by more than any stated margin, and it's otherwise too close to tell if one is within that margin. Signs are counted likewise. A percentage is null where the mean size is within the margin. Agreement between methods doesn't show that they're right.", "quantities": [{"quantity": "the binding energy at the best place found, in eV (positive for attraction)", "methods_and_checks": ["Plane-wave PAW DFT, on periodic arrays of dislocations 1 to 4 nm apart. PBEsol relaxed the structures, or RPBE those of Fe, Co and Ni, and the other methods are single points. This kind of calculation narrowly missed its check against measurements. r²SCAN gave 9 of 13 bindings within a factor of 1.5 (median error 18%), while H in Al, N in Fe, O in Ta and Ag in Al were 36 to 70% too weak. Differences between like cases had 13 of 16 signs right, but a median error of 53%, where 50% was allowed. That covers only the hosts Al, Fe, Ni, Cu, Ag, Ta and W."], "members": [{"member": "Fe", "note": "Its record lists doubts.", "RPBE": 0.01, "r²SCAN": -0.05}, {"member": "Nb", "note": "Its record lists doubts.", "PBEsol": -0.04, "r²SCAN": 0.0, "RPBE": -0.02}, {"member": "Ta", "PBEsol": 0.06, "r²SCAN": 0.09, "RPBE": 0.06}, {"member": "W", "note": "Its record lists doubts.", "PBEsol": 0.89, "r²SCAN": 0.5, "RPBE": 0.7}], "agreement": {"margin": 0.03, "r²SCAN against RPBE": {"on_each_member's_sign": {"agree": 2, "disagree": 0, "too_close_to_tell": 2}, "on_each_pair's_order": {"agree": 5, "disagree": 0, "too_close_to_tell": 1}, "mean_difference": -0.0525, "mean_absolute_difference_as_percent_of_the_mean_size": 39.2, "mean_absolute_difference_in_changes_between_members_as_percent_of_their_mean_size": 34.8}, "PBEsol against RPBE": {"on_each_member's_sign": {"agree": 2, "disagree": 0, "too_close_to_tell": 1}, "on_each_pair's_order": {"agree": 3, "disagree": 0}, "mean_difference": 0.0567, "mean_absolute_difference_as_percent_of_the_mean_size": 26.9, "mean_absolute_difference_in_changes_between_members_as_percent_of_their_mean_size": 29.2}}}]}